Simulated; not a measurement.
{"formula": "Fr2P3", "space_group": "Fmmm", "property": "relaxed structure and formation energy", "method": {"name": "r²SCAN+rVV10", "program": "dft", "known_error": "On compounds with a large volume per atom in our tests, it missed measured formation enthalpies by 0.06 eV per atom and volumes by 1.7% on average."}, "notes": ["A learned potential took the relaxation's first steps, and DFT finished it. No distortion of lower symmetry was looked for, except any that an order of spins or orbitals brings, so the crystal may be unstable against one.", "The values with spin–orbit coupling rest on a further run, with no atom moved. All the others leave it out.", "The hull is built from a list of measured and predicted phases of these elements, in the same method. Most of those were relaxed by a learned potential and then loosely by DFT, which in a few left the potential's cell as it was.", "A label such as Fr1 counts that element's sites, in the structure's order.", "Nearly all the compounds of Fr from which the hull is built are copies of like elements' compounds, so a missing competing phase is likelier than usual.", "Francium has no stable isotope, so this crystal is radioactive."], "caution": "Some of these results are doubtful; see the notes after them.", "structure": {"cell": {"a": 9.55, "b": 10.189, "c": 15.083}, "sites": [["Fr", "8f", 0.25, 0.25, 0.25], ["Fr", "8h", 0, 0.2106, 0], ["P", "8i", 0, 0, 0.3564], ["P", "16n", 0.1944, 0, 0.4287]], "relaxed_in": "r²SCAN+rVV10", "before_relaxation": {"source": "a guess, made by putting other elements into another crystal's structure, with its cell estimated from like compounds, by learned potentials and a fit to DFT's volumes", "space_group": "Fmmm", "cell": {"a": 9.613, "b": 10.261, "c": 15.425}, "sites": [["Fr", "8f", 0.25, 0.25, 0.25], ["Fr", "8h", 0, 0.2136, 0], ["P", "8i", 0, 0, 0.3574], ["P", "16n", 0.196, 0, 0.4292]]}}, "values": {"formation_energy_eV_per_atom": -0.564, "energy_above_hull_meV_per_atom": 0, "band_gap_eV": 0.96, "gap_is_direct": true, "least_direct_gap_eV": 0.96, "density_g_per_cm3": 4.88, "volume_Å3_per_atom": 36.69, "magnetic_order": "none", "formation_energy_with_spin_orbit_eV_per_atom": -0.568, "band_gap_with_spin_orbit_eV": 0.97, "least_direct_gap_with_spin_orbit_eV": 0.97, "dimensions_of_bonding": 3, "is_polar": false, "nearest_neighbours_Å": {"P–P": 2.15, "Fr–P": 3.65}, "neighbours": {"Fr1": "8 P (4 at 3.75 and 4 at 3.84 Å)", "Fr2": "10 P (4 at 3.65, 2 at 3.66 and 4 at 3.78 Å)", "P1": "2 P at 2.15 Å (119° apart) and 6 Fr (2 at 3.66 and 4 at 3.84 Å)", "P2": "2 P at 2.15 Å (120° apart) and 6 Fr (2 at 3.65, 2 at 3.75 and 2 at 3.78 Å)"}, "lowest_mixture_of_other_formulas": [{"formula": "Fr3P7", "space_group": "P4_1", "share_of_atoms": 0.5, "formation_energy_eV_per_atom": -0.51, "structure_is_by_analogy": true}, {"formula": "FrP", "space_group": "P2_1/c", "share_of_atoms": 0.5, "formation_energy_eV_per_atom": -0.498, "structure_is_by_analogy": true}], "energy_above_that_mixture_meV_per_atom": -60}, "notes_on_the_results": {"notes": ["The formation energy is relative to bcc Fr (a calculated form, as the solid has never been made) and black P (measured enthalpies usually start from red P or else from white P, which lies higher).", "Another structure of this formula, one built by analogy with a form of K₂P₃, in space group Fddd, lies 4 meV per atom above the crystal, which counts as a tie, and has nearly the same volume.", "The relaxed crystal is itself among the listed phases, one built by analogy with a form of Cs₂P₃.", "No moments survive from a start with parallel spins.", "The band gap is direct, at the zone-boundary point k = (0, 1, 0). Here k is in the reciprocal axes of the conventional cell.", "At its size, the gap in r²SCAN+rVV10 is typically 20 to 40% too narrow, by our tests, and can be under half the real one."]}, "run_times": {"relaxation_and_ground_state": ["The learned potential PET-MAD, first guess at the structure, which DFT may not use (10 atoms): 15 s on 4 vCPUs (Intel Xeon).", "r²SCAN+rVV10 single point, 2 runs (10 atoms, 32 k-points): 31 s and 68 s (spin-polarised) on 4 vCPUs.", "r²SCAN+rVV10 relaxation, 2 runs (10 atoms): 35 s (128 k-points, 2 steps) and 79 s (4×4×4 k-mesh, 7 steps) on 16 vCPUs (Intel Xeon).", "r²SCAN+rVV10 single point with band energies (10 atoms, 75 k-points, bands at 71 k-points): 18 s on 16 vCPUs (Intel Xeon).", "r²SCAN+rVV10 single point with band energies, 3 runs (10 atoms, 75 k-points, bands at 10 k-points): 23 to 25 s each on 4 vCPUs (AMD EPYC), summing to 72 s.", "r²SCAN+rVV10+SOC single point with band energies (10 atoms, 32 k-points, bands at 7 k-points): 56 s on 16 vCPUs (Intel Xeon).", "Together these used 63 vCPU-minutes."]}}